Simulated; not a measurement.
{"reaction": "HfCl4 + SiF4 → HfCl3F + SiClF3", "what": "Exchange of ligands in the gas: Cl on Hf changes places with F on the Si of SiF4.", "about": "One reaction of two uncharged molecules in the gas. The first is a precursor for atomic layer or chemical vapour deposition, a fragment of one or the product of its earlier exchanges, and the other a co-reactant, etchant, by-product or radical that it may meet. Such reactions run where doses overlap, and are only analogues of those on a surface. The reaction was listed by rule, so the same pair may react faster in another way, and its molecules may never have been made. Each is taken as a monomer, though some, such as BH3 and many of Al's, dimerise. Formulas show which atoms are joined, and no multiple bonds.", "method": {"program": "PySCF 2.15.1, in Gaussian basis sets with density fitting. Elements beyond Kr have scalar-relativistic core potentials, and lighter ones no relativity.", "search": "The learned potential OrbMol-v2 searched each molecule's shapes, conformers and spins. It sought the path from random guesses with the bonds half made, and by drawing the free molecules together, and followed each saddle down on both sides. Isomers of one complex are taken to interconvert freely.", "structures": "The lowest few forms of each molecule and the lowest path's saddles were relaxed in ωB97X-D3(BJ), in def2-TZVP with def2-SVP on C and H. So were that path's intermediates, and the reactants' complex and the deepest one where the potential binds them by over 34 kJ/mol, in one whole spin. That functional also gave the harmonic vibrations (by finite differences), the dipoles, the Mayer bond orders and the Hirshfeld charges, whose free atoms are spherical, spin-restricted Hartree–Fock ones.", "energies": "Single points on those structures in def2-TZVPD, with no counterpoise correction. ωB97M-V is the main method, and each molecule has the spin that is lowest in it. Open shells are unrestricted, and so is a singlet saddle, pair's complex or molecule with a partly filled d shell, where ωB97X-D3(BJ) finds that lower. Those states were tested for stability only in that functional, from which the others start. The d⁰ molecules of Cr, Ru and Os were tested too, unless a doubt says otherwise, but are taken as open shells only where all four functionals prefer that by 8 kJ/mol or more, since exact exchange favours it. Other singlet molecules are restricted and untested. r²SCAN has no exact exchange, and usually puts barriers too low. Spin–orbit coupling is left out, but for the levels of free O, OH and halogen atoms, which are from separate first-order PBE0 runs in our DFT code.", "CCSD(T)": "On restricted Hartree–Fock orbitals with a frozen core, in def2-TZVPP, plus MP2's change on going to def2-QZVPP. It isn't extrapolated to a complete basis. Transition metals' outer s and p shells, and the d shells of Ga to Br and In to I, are correlated in these valence bases with no counterpoise correction, which overbinds their saddles and complexes (by up to 26 kJ/mol, or 39%, in a few tests in MP2).", "thermal_terms": "Ideal gases at 1 bar, of rigid rotors with unscaled harmonic vibrations, each in one conformer. The entropy of modes under about 100 cm⁻¹ is damped by Grimme's formula. All the methods share these terms.", "rates": "Transition-state theory from the free reactants over each saddle, with Eckart's tunnelling. That is in series with their meeting, as hard spheres 5 Å across, and with the products' parting, by detailed balance with such a meeting (or for a single product, with its falling apart at kT/h). They're forward rates, in the limit of high pressure, with any complex in a steady state. An error of 10 kJ/mol changes one eightfold at 300 °C. The shared entropies' error can be tenfold too, and isn't in the spread."}, "known_errors": ["Against measurements on small molecules, ωB97M-V missed three of our five marks. Its reaction enthalpies are off by 7 kJ/mol on average (8%) in 27 cases with no transition metal, which passed, and by 20 (24%) in 14 with one, which missed. Its 16 rates of abstraction are off threefold on average, which passed. Its 12 other rates are off twentyfold, and their changes between like cases by 106%, which missed. The worst are its only two of transition metals: Ti(NMe2)4 with NH3 is ten million times too slow, for no known reason, and Fe(CO)4 with H2, which changes spin, 20,000 times too fast. Its 20 activation energies are off by 7 kJ/mol (42%), which missed. In that order CCSD(T), which lacks that Ti case, is off by 6%, 16%, elevenfold, eightfold and 21%. Four more cases have no calculated rate. Nearly all the rates are of silanes and germanes, and none is of Mo, W, Ru, Rh or Ir, nor of an exchange between centres, a silylation, an addition to an oxo or a transfer of O.", "In 47 random cases with a rate, most of them small, a separate search from other random starts gave one over ten times higher in 1 (2%), by 300,000 times, and over ten times lower in 2.", "DFT refines only the potential's lowest saddle for a stage, unless that fails. "], "molecules": {"HfCl4": {"spin": "singlet", "reacting_bonds": ["Hf–Cl 2.31 Å, order 1.17"], "charges_e": ["Hf +0.66"], "dipole_D": 0.0, "symmetry_number": 12}, "SiF4": {"spin": "singlet", "reacting_bonds": ["Si–F 1.57 Å, order 1.20"], "charges_e": ["Si +0.69"], "dipole_D": 0.0, "symmetry_number": 12}, "HfCl3F": {"spin": "singlet", "reacting_bonds": ["Hf–F 1.89 Å, order 1.05"], "charges_e": ["Hf +0.76"], "dipole_D": 0.04, "symmetry_number": 3}, "SiClF3": {"spin": "singlet", "reacting_bonds": ["Si–Cl 2.00 Å, order 1.28"], "charges_e": ["Si +0.59"], "dipole_D": 0.63, "symmetry_number": 3}}, "reaction_enthalpy_at_298_K_kJ_mol": {"ωB97M-V": 29.7, "PW6B95-D3(BJ)": 34.3, "PBE0-D3(BJ)": 31.7, "r²SCAN-D4": 30.9, "CCSD(T)": 39.6, "range": "9.9 kJ/mol, 30% of their mean size", "signs": "agree"}, "of_which_zero_point_kJ_mol": -1.4, "reaction_entropy_at_298_K_J_mol_K": 25.7, "ωB97M-V_reaction_free_energy_at_1_bar_kJ_mol": {"100 °C": 19.9, "200 °C": 17.0, "300 °C": 14.0, "400 °C": 10.9}, "paths": [{"whole_spin": "singlet", "tries": 192, "path": "The lowest found. A lower one may exist.", "stages": [{"saddle_between": "the reactants' complex and an intermediate with both the old and the new bonds, by descents in DFT", "imaginary_mode_cm-1": "83i", "enthalpy_over_the_free_reactants_at_298_K_kJ_mol": {"ωB97M-V": 60.4, "PW6B95-D3(BJ)": 61.4, "PBE0-D3(BJ)": 65.3, "r²SCAN-D4": 60.3, "CCSD(T)": 74.8, "range": "14.5 kJ/mol, 23% of their mean size", "signs": "agree"}, "of_which_zero_point_kJ_mol": 1.9, "entropy_at_298_K_J_mol_K": -152.2, "parting": ["Hf–Cl 2.51 Å, order 0.63", "Si–F 1.75 Å, order 0.72"], "forming": ["Hf–F 2.17 Å, order 0.37", "Si–Cl 2.32 Å, order 0.68"], "charge_on_the_first_reactants_atoms_e": 0.13, "structure_Å": "Hf 0.00 0.00 0.00; Cl -1.70 0.71 1.41; Cl 0.91 -1.77 1.17; Cl -1.14 -0.68 -1.89; Cl 0.99 2.30 0.15; F 3.17 3.19 -1.09; Si 2.57 1.76 -1.46; F 3.96 1.01 -1.61; F 1.83 0.21 -1.14; F 1.80 1.99 -2.82"}]}], "rates": {"°C": [100, 200, 300, 400], "log10_rate_constant_cm3_per_molecule_and_s": {"ωB97M-V": [-22.9, -21.0, -19.7, -18.8], "PW6B95-D3(BJ)": [-23.0, -21.1, -19.8, -18.9], "PBE0-D3(BJ)": [-23.6, -21.5, -20.2, -19.2], "r²SCAN-D4": [-22.9, -21.0, -19.7, -18.8], "CCSD(T)": [-24.9, -22.6, -21.0, -19.9], "range": [2.0, 1.6, 1.3, 1.1]}, "ωB97M-V_log10_chance_per_collision": [-13.3, -11.4, -10.2, -9.3], "ωB97M-V_limited_at_300_°C_by": "a saddle", "ωB97M-V_tunnelling_factor_at_the_highest_saddle": [1.0, 1.0, 1.0, 1.0]}, "doubts": ["Some of these results are doubtful; see the notes after them."], "notes_on_the_results": {"doubts": ["In DFT the singlet path stops at an intermediate, and the rest of the way wasn't followed, so a higher saddle may have been missed."]}, "run_times": ["search over shapes, conformers and spins, with the learned potential OrbMol-v2, 4 runs (5 atoms): 15 to 21 s each on 4 vCPUs (AMD EPYC, Intel Xeon).", "ωB97X-D3(BJ) relaxations and vibrations, and single points in four functionals, in PySCF, 4 runs (5 atoms): 58 to 181 s each on 8 vCPUs (AMD EPYC, Intel Xeon).", "search for a reaction's path, with the learned potential OrbMol-v2, 2 runs (10 atoms): 269 to 313 s each on 16 vCPUs (AMD EPYC).", "ωB97X-D3(BJ) saddle search and vibrations, and single points in four functionals, in PySCF (10 atoms): 2,840 s on 16 vCPUs (Intel Xeon).", "CCSD(T) in a triple-zeta basis, and MP2 in that and a quadruple-zeta one, in PySCF (10 atoms): 3,064 s on 32 vCPUs (AMD EPYC).", "CCSD(T) in a triple-zeta basis, and MP2 in that and a quadruple-zeta one, in PySCF, 4 runs (5 atoms): 86 to 371 s each on 8 vCPUs (AMD EPYC)."]}